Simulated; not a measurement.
{"series": "Reactions of CuI in the gas: exchange at Cu–I", "what_changes": "the other molecule", "about": "These values are gathered from the members' own records, and the series may have further members that aren't given here. A pair of members is compared in the methods that have both. The methods disagree on it if two put it in opposite orders, each by more than any stated margin, and it's otherwise too close to tell if one is within that margin. Signs are counted likewise. A percentage is null where the mean size is within the margin. Agreement between methods doesn't show that they're right.", "quantities": [{"quantity": "the reaction's enthalpy at 298 K, in kJ/mol", "methods_and_checks": ["Single points in def2-TZVPD in PySCF, on ωB97X-D3(BJ) structures (or in a few cases ωB97X-V's) that the learned potential OrbMol-v2 proposed, with harmonic thermal terms. Each is one reaction of free molecules in the gas, which was listed by rule, and the pair may react faster in another way. Against measurements on small molecules, ωB97M-V missed three of our five marks. Its reaction enthalpies are off by 7 kJ/mol on average (8%) in 27 cases with no transition metal, which passed, and by 20 (24%) in 14 with one, which missed. Its 16 rates of abstraction are off threefold on average, which passed. Its 12 other rates are off twentyfold, and their changes between like cases by 106%, which missed. The worst are its only two of transition metals: Ti(NMe2)4 with NH3 is ten million times too slow, for no known reason, and Fe(CO)4 with H2, which changes spin, 20,000 times too fast. Its 20 activation energies are off by 7 kJ/mol (42%), which missed. In that order CCSD(T), which lacks that Ti case, is off by 6%, 16%, elevenfold, eightfold and 21%. Four more cases have no calculated rate. Nearly all the rates are of silanes and germanes, and none is of Mo, W, Ru, Rh or Ir, nor of an exchange between centres, a silylation, an addition to an oxo or a transfer of O."], "members": [{"member": "CuI + (CH3)2NNH2 → Cu(CH3N(CH3)NH) + HI", "note": "Its own record has doubts.", "ωB97M-V": 164.3, "PW6B95-D3(BJ)": 151.8, "PBE0-D3(BJ)": 152.6, "r²SCAN-D4": 122.2}, {"member": "CuI + (CH3)3CNH2 → Cu((CH3)3CNH) + HI", "note": "Its own record has doubts.", "ωB97M-V": 181.7, "PW6B95-D3(BJ)": 181.2, "PBE0-D3(BJ)": 181.3, "r²SCAN-D4": 160.4}, {"member": "CuI + Al(C2H5)3 → Cu(C2H5) + Al(C2H5)2I", "note": "Its own record has doubts.", "ωB97M-V": 25.5, "PW6B95-D3(BJ)": 17.7, "PBE0-D3(BJ)": 16.8, "r²SCAN-D4": 0.7}, {"member": "CuI + Al(CH3)2Cl → CuCl + Al(CH3)2I", "note": "Its own record has doubts.", "ωB97M-V": 55.6, "PW6B95-D3(BJ)": 57.9, "PBE0-D3(BJ)": 55.0, "r²SCAN-D4": 56.0}, {"member": "CuI + Al(CH3)3 → Cu(CH3) + Al(CH3)2I", "note": "Its own record has doubts.", "ωB97M-V": 29.6, "PW6B95-D3(BJ)": 25.2, "PBE0-D3(BJ)": 23.2, "r²SCAN-D4": 9.5}, {"member": "CuI + Al(N(CH3)2)3 → Cu(N(CH3)2) + Al(N(CH3)2)2I", "note": "Its own record has doubts.", "ωB97M-V": 125.8, "PW6B95-D3(BJ)": 122.7, "PBE0-D3(BJ)": 116.6, "r²SCAN-D4": 102.0}, {"member": "CuI + AlCl3 → CuCl + AlCl2I", "note": "Its own record has doubts.", "ωB97M-V": 54.5, "PW6B95-D3(BJ)": 55.8, "PBE0-D3(BJ)": 53.7, "r²SCAN-D4": 55.1}, {"member": "CuI + AlH(CH3)2 → CuH + Al(CH3)2I", "note": "Its own record has doubts.", "ωB97M-V": 3.5, "PW6B95-D3(BJ)": 4.6, "PBE0-D3(BJ)": 0.4, "r²SCAN-D4": -8.9}, {"member": "CuI + AlH3 → CuH + AlH2I", "note": "Its own record has doubts.", "ωB97M-V": 13.1, "PW6B95-D3(BJ)": 13.4, "PBE0-D3(BJ)": 9.8, "r²SCAN-D4": -0.5}, {"member": "CuI + BCl3 → CuCl + BCl2I", "ωB97M-V": 71.4, "PW6B95-D3(BJ)": 73.0, "PBE0-D3(BJ)": 71.5, "r²SCAN-D4": 70.1}, {"member": "CuI + BH3 → CuH + BH2I", "note": "Its own record has doubts.", "ωB97M-V": 91.2, "PW6B95-D3(BJ)": 89.2, "PBE0-D3(BJ)": 84.7, "r²SCAN-D4": 75.2}, {"member": "CuI + CH3CH(CH3)OH → Cu(CH3CH(CH3)O) + HI", "note": "Its own record has doubts.", "ωB97M-V": 162.9, "PW6B95-D3(BJ)": 164.2, "PBE0-D3(BJ)": 166.0, "r²SCAN-D4": 145.0}, {"member": "CuI + CH3OH → Cu(CH3O) + HI", "ωB97M-V": 172.2, "PW6B95-D3(BJ)": 175.7, "PBE0-D3(BJ)": 176.4, "r²SCAN-D4": 156.7}, {"member": "CuI + H2O2 → Cu(OOH) + HI", "ωB97M-V": 157.4, "PW6B95-D3(BJ)": 160.3, "PBE0-D3(BJ)": 162.6, "r²SCAN-D4": 138.6}, {"member": "CuI + HCOOH → Cu(HCOO) + HI", "ωB97M-V": 82.7, "PW6B95-D3(BJ)": 87.2, "PBE0-D3(BJ)": 93.4, "r²SCAN-D4": 83.7}, {"member": "CuI + HN(CH3)2 → Cu(N(CH3)2) + HI", "note": "Its own record has doubts.", "ωB97M-V": 193.0, "PW6B95-D3(BJ)": 193.5, "PBE0-D3(BJ)": 191.8, "r²SCAN-D4": 170.0}, {"member": "CuI + N2H4 → Cu(NH2NH) + HI", "note": "Its own record has doubts.", "ωB97M-V": 189.1, "PW6B95-D3(BJ)": 185.9, "PBE0-D3(BJ)": 184.4, "r²SCAN-D4": 157.4}, {"member": "CuI + Si2Cl6 → Cu(SiCl3) + SiCl3I", "ωB97M-V": 20.5, "PW6B95-D3(BJ)": 21.8, "PBE0-D3(BJ)": 24.3, "r²SCAN-D4": 13.2}, {"member": "CuI + Si2H6 → Cu(SiH3) + SiH3I", "note": "Its own record has doubts.", "ωB97M-V": 27.6, "PW6B95-D3(BJ)": 27.0, "PBE0-D3(BJ)": 28.6, "r²SCAN-D4": 17.1}, {"member": "CuI + Si2H6 → CuH + SiH3SiH2I", "ωB97M-V": 84.3, "PW6B95-D3(BJ)": 85.0, "PBE0-D3(BJ)": 80.8, "r²SCAN-D4": 74.6}, {"member": "CuI + SiCl4 → CuCl + SiCl3I", "ωB97M-V": 63.0, "PW6B95-D3(BJ)": 63.2, "PBE0-D3(BJ)": 61.4, "r²SCAN-D4": 62.9}, {"member": "CuI + SiH(CH3)3 → CuH + SiI(CH3)3", "ωB97M-V": 63.1, "PW6B95-D3(BJ)": 66.4, "PBE0-D3(BJ)": 60.7, "r²SCAN-D4": 54.2}, {"member": "CuI + SiH2Cl2 → Cu(SiHCl2) + HI", "ωB97M-V": 101.4, "PW6B95-D3(BJ)": 97.9, "PBE0-D3(BJ)": 94.3, "r²SCAN-D4": 86.3}, {"member": "CuI + SiH2Cl2 → CuCl + SiH2ClI", "ωB97M-V": 59.9, "PW6B95-D3(BJ)": 61.0, "PBE0-D3(BJ)": 58.4, "r²SCAN-D4": 58.9}, {"member": "CuI + SiH2Cl2 → CuH + SiHCl2I", "ωB97M-V": 88.1, "PW6B95-D3(BJ)": 88.8, "PBE0-D3(BJ)": 84.6, "r²SCAN-D4": 77.0}, {"member": "CuI + SiH3N(CH3)2 → Cu(N(CH3)2) + SiH3I", "note": "Its own record has doubts.", "ωB97M-V": 167.0, "PW6B95-D3(BJ)": 162.6, "PBE0-D3(BJ)": 157.6, "r²SCAN-D4": 139.8}, {"member": "CuI + SiH4 → Cu(SiH3) + HI", "ωB97M-V": 106.7, "PW6B95-D3(BJ)": 102.7, "PBE0-D3(BJ)": 98.7, "r²SCAN-D4": 90.5}, {"member": "CuI + SiHCl3 → Cu(SiCl3) + HI", "ωB97M-V": 93.6, "PW6B95-D3(BJ)": 90.9, "PBE0-D3(BJ)": 87.6, "r²SCAN-D4": 81.2}, {"member": "CuI + TiCl4 → CuCl + TiCl3I", "note": "Its own record has doubts.", "ωB97M-V": 55.6, "PW6B95-D3(BJ)": 53.0, "PBE0-D3(BJ)": 53.3, "r²SCAN-D4": 52.4}, {"member": "CuI + Zn(C2H5)2 → Cu(C2H5) + Zn(C2H5)I", "ωB97M-V": 9.4, "PW6B95-D3(BJ)": 1.9, "PBE0-D3(BJ)": 1.9, "r²SCAN-D4": -13.1}], "agreement": {"margin": 4.0, "all methods": {"on_each_member's_sign": {"agree": 26, "disagree": 2, "too_close_to_tell": 2}, "on_each_pair's_order": {"agree": 396, "disagree": 9, "too_close_to_tell": 30}}, "PW6B95-D3(BJ) against ωB97M-V": {"on_each_member's_sign": {"agree": 28, "disagree": 0, "too_close_to_tell": 2}, "on_each_pair's_order": {"agree": 407, "disagree": 2, "too_close_to_tell": 26}, "mean_difference": -1.07, "mean_absolute_difference_as_percent_of_the_mean_size": 3.1, "mean_absolute_difference_in_changes_between_members_as_percent_of_their_mean_size": 6.0}, "PBE0-D3(BJ) against ωB97M-V": {"on_each_member's_sign": {"agree": 28, "disagree": 0, "too_close_to_tell": 2}, "on_each_pair's_order": {"agree": 404, "disagree": 7, "too_close_to_tell": 24}, "mean_difference": -2.71, "mean_absolute_difference_as_percent_of_the_mean_size": 5.1, "mean_absolute_difference_in_changes_between_members_as_percent_of_their_mean_size": 8.3}, "r²SCAN-D4 against ωB97M-V": {"on_each_member's_sign": {"agree": 26, "disagree": 1, "too_close_to_tell": 3}, "on_each_pair's_order": {"agree": 398, "disagree": 6, "too_close_to_tell": 31}, "mean_difference": -14.2, "mean_absolute_difference_as_percent_of_the_mean_size": 15.8, "mean_absolute_difference_in_changes_between_members_as_percent_of_their_mean_size": 17.5}}}, {"quantity": "the enthalpy of the fastest path's highest saddle over the free reactants at 298 K, in kJ/mol", "methods_and_checks": ["Single points in def2-TZVPD in PySCF, on ωB97X-D3(BJ) structures (or in a few cases ωB97X-V's) that the learned potential OrbMol-v2 proposed, with harmonic thermal terms. Each is one reaction of free molecules in the gas, which was listed by rule, and the pair may react faster in another way. Against measurements on small molecules, ωB97M-V missed three of our five marks. Its reaction enthalpies are off by 7 kJ/mol on average (8%) in 27 cases with no transition metal, which passed, and by 20 (24%) in 14 with one, which missed. Its 16 rates of abstraction are off threefold on average, which passed. Its 12 other rates are off twentyfold, and their changes between like cases by 106%, which missed. The worst are its only two of transition metals: Ti(NMe2)4 with NH3 is ten million times too slow, for no known reason, and Fe(CO)4 with H2, which changes spin, 20,000 times too fast. Its 20 activation energies are off by 7 kJ/mol (42%), which missed. In that order CCSD(T), which lacks that Ti case, is off by 6%, 16%, elevenfold, eightfold and 21%. Four more cases have no calculated rate. Nearly all the rates are of silanes and germanes, and none is of Mo, W, Ru, Rh or Ir, nor of an exchange between centres, a silylation, an addition to an oxo or a transfer of O."], "members": [{"member": "CuI + Si2Cl6 → Cu(SiCl3) + SiCl3I", "ωB97M-V": 20.8, "PW6B95-D3(BJ)": 5.7, "PBE0-D3(BJ)": 4.6, "r²SCAN-D4": -39.2}, {"member": "CuI + Si2H6 → Cu(SiH3) + SiH3I", "note": "Its own record has doubts.", "ωB97M-V": 0.2, "PW6B95-D3(BJ)": -8.6, "PBE0-D3(BJ)": -12.7, "r²SCAN-D4": -51.1}, {"member": "CuI + SiCl4 → CuCl + SiCl3I", "ωB97M-V": 58.5, "PW6B95-D3(BJ)": 43.8, "PBE0-D3(BJ)": 37.4, "r²SCAN-D4": -9.2}, {"member": "CuI + SiH2Cl2 → Cu(SiHCl2) + HI", "ωB97M-V": 90.9, "PW6B95-D3(BJ)": 77.0, "PBE0-D3(BJ)": 61.2, "r²SCAN-D4": 18.9}, {"member": "CuI + SiH2Cl2 → CuCl + SiH2ClI", "ωB97M-V": 23.8, "PW6B95-D3(BJ)": 13.4, "PBE0-D3(BJ)": 6.4, "r²SCAN-D4": -35.1}, {"member": "CuI + SiH2Cl2 → CuH + SiHCl2I", "ωB97M-V": 51.5, "PW6B95-D3(BJ)": 42.4, "PBE0-D3(BJ)": 32.1, "r²SCAN-D4": -8.3}, {"member": "CuI + SiH4 → Cu(SiH3) + HI", "ωB97M-V": 92.6, "PW6B95-D3(BJ)": 79.3, "PBE0-D3(BJ)": 62.9, "r²SCAN-D4": 22.3}, {"member": "CuI + SiHCl3 → Cu(SiCl3) + HI", "ωB97M-V": 87.0, "PW6B95-D3(BJ)": 73.7, "PBE0-D3(BJ)": 58.1, "r²SCAN-D4": 16.8}], "agreement": {"margin": 4.0, "all methods": {"on_each_member's_sign": {"agree": 3, "disagree": 4, "too_close_to_tell": 1}, "on_each_pair's_order": {"agree": 24, "disagree": 0, "too_close_to_tell": 4}}, "PW6B95-D3(BJ) against ωB97M-V": {"on_each_member's_sign": {"agree": 7, "disagree": 0, "too_close_to_tell": 1}, "on_each_pair's_order": {"agree": 24, "disagree": 0, "too_close_to_tell": 4}, "mean_difference": -12.3, "mean_absolute_difference_as_percent_of_the_mean_size": 23.2, "mean_absolute_difference_in_changes_between_members_as_percent_of_their_mean_size": 6.9}, "PBE0-D3(BJ) against ωB97M-V": {"on_each_member's_sign": {"agree": 7, "disagree": 0, "too_close_to_tell": 1}, "on_each_pair's_order": {"agree": 25, "disagree": 0, "too_close_to_tell": 3}, "mean_difference": -21.9, "mean_absolute_difference_as_percent_of_the_mean_size": 41.2, "mean_absolute_difference_in_changes_between_members_as_percent_of_their_mean_size": 18.5}, "r²SCAN-D4 against ωB97M-V": {"on_each_member's_sign": {"agree": 3, "disagree": 4, "too_close_to_tell": 1}, "on_each_pair's_order": {"agree": 24, "disagree": 0, "too_close_to_tell": 4}, "mean_difference": -63.8, "mean_absolute_difference_as_percent_of_the_mean_size": 120.0, "mean_absolute_difference_in_changes_between_members_as_percent_of_their_mean_size": 20.2}}}]}